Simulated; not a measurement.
{"formula": "Zr3Rh4Ge2Si2", "space_group": "Immm", "property": "orbital make-up of the electronic states", "method": {"name": "r²SCAN, with Löwdin's projections of the states", "program": "our DFT code", "known_error": "In our tests on 61 crystals, our DFT code and VASP agreed within 0.05 eV on a centre and 1 point on a share nine times in ten, but another choice of orbitals often changes a share by 10 to 60% of itself, and typically moves a centre by 0.1 eV, or by 0.3 for an early metal's d and 0.7 for a metal's p."}, "notes": ["Our DFT code projects the states on free atoms' orbitals, made orthogonal by Löwdin's method, and our own script averages over energy, so counts and shares are approximate.", "A shell's centre is the mean energy of the middle 80% of its filled states, over all its element's atoms, and its marks are the means around their 10% and 90% points. Its count includes its share of the bonds, so a formally empty shell has one too.", "Energies are from the Fermi level, and states are counted down to −12 eV, or −17 for Zr 4d, Ge 4s, Ge 4p and Si 3p. A shell may have gaps between its marks, so its centre is a mean and needn't be a level. Weight in a distant band can pull a mark far out, and the centre too.", "Densities of states are of both spins, and are converged to about 5%, except beside narrow peaks and in dips. Those at the Fermi level are averaged over about 0.1 eV, so beside a steep edge they take in its tail.", "The rest of the states lies in shells that aren't named, such as most elements' outer s, or in no orbital, as between the atoms. Most metals' empty p shells aren't projected on, so their neighbours' counts and shares take in part of that weight."], "structure": {"cell": {"a": 3.847, "b": 6.877, "c": 13.298}, "sites": [["Zr", "2a", 0, 0, 0], ["Zr", "4j", 0.5, 0, 0.3744], ["Rh", "8l", 0, 0.2976, 0.3231], ["Ge", "4h", 0, 0.1973, 0.5], ["Si", "4i", 0, 0, 0.2161]], "relaxed_in": "r²SCAN", "starting_structure": "a guess, made by putting other elements into another crystal's structure, and relaxing or resizing it with learned potentials"}, "values": {"filled_shells": {"Zr 4d": {"electrons_per_atom": 3.0, "centre_eV": -2.59, "lower_mark_eV": -6.8, "upper_mark_eV": -0.5}, "Rh 4d": {"electrons_per_atom": 8.3, "centre_eV": -3.12, "lower_mark_eV": -5.3, "upper_mark_eV": -1.1}, "Ge 4s": {"electrons_per_atom": 1.3, "centre_eV": -9.37, "lower_mark_eV": -10.8, "upper_mark_eV": -5.6}, "Ge 4p": {"electrons_per_atom": 3.0, "centre_eV": -3.41, "lower_mark_eV": -5.9, "upper_mark_eV": -1.0}, "Si 3p": {"electrons_per_atom": 2.8, "centre_eV": -4.11, "lower_mark_eV": -5.9, "upper_mark_eV": -1.0}}, "states_at_the_fermi_level_per_eV_per_atom": 0.48, "mean_states_per_eV_per_atom_in_ranges_from_the_fermi_level": {"−1.5 to 0 eV": 0.65, "−0.3 to 0 eV": 0.5, "0 to 0.3 eV": 0.44, "0 to 1.5 eV": 0.45}, "shares_at_the_fermi_level_percent": {"Rh 4d": 39, "Zr 4d": 35, "Ge 4p": 10, "Si 3p": 9, "the rest": 6}, "states_at_the_fermi_level_per_eV_per_atom_of_its_element": {"Zr 4d": 0.62, "Rh 4d": 0.52, "Ge 4s": 0.011, "Ge 4p": 0.27, "Si 3p": 0.25}}, "ground_state": {"method": "r²SCAN", "program": "our DFT code", "energy_above_hull_meV_per_atom": 0, "magnetic_order": "none"}, "notes_on_the_results": {"notes": ["Within 1.5 eV of the Fermi level the density of states, per eV and atom and averaged over about 0.1 eV, is highest (1.03) at −1.20 eV. Within 1.5 eV of the Fermi level it is lowest (0.28) at +0.95 eV."]}, "run_times": {"this_property": ["Our DFT code, r²SCAN single point with density of states (11 atoms, 10×10×10 k-mesh, 18×18×18 k-mesh for the density of states): 60 s on 16 vCPUs (AMD EPYC)."]}}